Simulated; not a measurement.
{"series": "N₂ molecules in amorphous In–Ga–Zn oxide (In:Ga:Zn = 5:1:6)", "what_changes": "the site", "about": "These values are gathered from the members' own records, and the series may have further members that aren't given here. A pair of members is compared in the methods that have both. The methods disagree on it if two put it in opposite orders, each by more than any stated margin, and it's otherwise too close to tell if one is within that margin. Signs are counted likewise. A percentage is null where the mean size is within the margin. Agreement between methods doesn't show that they're right.", "quantities": [{"quantity": "the barrier of the lowest hop found at charge 0 (N₂ moves to another place), in eV", "methods_and_checks": ["Plane-wave PAW DFT in our DFT code, in periodic amorphous cells of about 72 metal atoms that a learned potential quenched and r²SCAN relaxed. r²SCAN found the structures, and the hybrids are single points there. DD-PBE0 has 1/ε∞ of exact exchange, and HISS is a double range-separated hybrid. Each site is an O that was chosen beside its cell's widest void. \"HSE06, relaxed\" is no single point, but has each structure converged again in HSE06. At each charge DFT relaxed starting structures about the site. Where a first round of those gave a form of the wanted sort, with an even number of electrons, a learned potential proposed more. The lowest form of that sort was taken, which needn't be the lowest in the cell. Where hops were searched, it then settled, step by step, into any lower minimum that it reaches with its charge kept, either over less than 0.2 eV or, if that minimum is no hop away, by a way no higher than its lowest hop. The film wasn't annealed about it. Only whole, neutral N₂ was searched. The first starts lay within about 3.5 Å of the chosen O, and were followed wherever they relaxed to. No dispersion correction was added, which would lower a molecule's energy in the film. Its turning and rattling are treated as harmonic vibrations, which is crude in a wide void. A hop moves the defect by over 1.5 Å, or changes which anions are bonded to each other. It keeps its charge all the way, and in r²SCAN has a barrier back of at least 0.15 eV. Ways on which the charge leaves for a band weren't aimed at, and don't count. A hop may only cross the void that it's in, and leaving that can take several times as much, so the lowest doesn't show how mobile it is. It starts beside its cell's widest void, so the barriers to leaving that are probably higher than those between narrower places. A hop's barrier is r²SCAN's highest saddle over the start, with no zero-point energy or correction for images. Where it has several, those within 0.1 eV of that one were tested too, and some lower ones, as where its prefactor is large. Its rate adds the waiting time over any of them that lengthens the wait by a quarter or more in some method. An untested one may still be the slowest. A rate is along that one way, and counts no time in any minimum but the start. A hop's end may fall further. A single hop may be undone, so these aren't the activation energies of diffusion. A hop is a site's lowest of its sort in r²SCAN, even where the defect would sooner ionise. A site has no value where none of that sort was converged, and may have none where its search suggests a lower one, so those that have one needn't be typical. Nor has it one in a method in which the hop is shallow, with a filled level at its start or a counted saddle over the conduction edge or within 0.3 eV of it. Of a site's hops that end with the same sort of bonds among anions, only the lowest counts, and none does where a lower way was left unjoined. At 14 sites of seven such defects in two compositions, r²SCAN's search was repeated with about twice the starts and paths. Two, of F and Cl in an O's place, found lower starts and hadn't ended. Of the others' 14 lowest barriers, eight stayed within 0.05 eV, and six fell, by 3 to 23%, so a lower hop is often missed. Converged again in cells four times as large, in r²SCAN at the lower cutoff, 13 barriers moved by 0.06 eV (root mean square; 4% of their mean), and one of them by about 20%. Another, which moves 26 atoms, didn't converge there. At the same structures, 94 r²SCAN barriers, none of them O₂'s, differed in VASP by 0.05 eV (root mean square; 4% of their mean), and the oxide ion's by 9%. Against the RPA at the same structures, 131 barriers of F, Cl, N₂ and the oxide ion differed by 8% in r²SCAN, 4% in HSE06, 5% in DD-PBE0 and 14% in HISS (root mean squares, over their mean of 1.3 eV). These defects' prefactors weren't tested, and nor was the harmonic approximation. We know of no measured barrier or rate that is surely this defect's, so these values are unchecked."], "members": [{"member": "cell 1, site 138", "r²SCAN": 1.79, "HSE06": 1.8, "DD-PBE0": 1.81, "HISS": 1.83}, {"member": "cell 2, site 90", "r²SCAN": 1.49, "HSE06": 1.5, "DD-PBE0": 1.5, "HISS": 1.61, "HSE06, relaxed": 1.5}, {"member": "cell 3, site 86", "r²SCAN": 1.24, "HSE06": 1.24, "DD-PBE0": 1.25, "HISS": 1.29}, {"member": "cell 4, site 74", "r²SCAN": 1.45, "HSE06": 1.62, "DD-PBE0": 1.63, "HISS": 1.86, "HSE06, relaxed": 1.62}, {"member": "cell 5, site 151", "r²SCAN": 1.74, "HSE06": 1.78, "DD-PBE0": 1.76, "HISS": 1.73, "HSE06, relaxed": 1.77}, {"member": "cell 6, site 85", "r²SCAN": 1.83, "HSE06": 1.79, "DD-PBE0": 1.78, "HISS": 1.69, "HSE06, relaxed": 1.79}, {"member": "cell 7, site 109", "r²SCAN": 2.36, "HSE06": 2.42, "DD-PBE0": 2.42, "HISS": 2.53, "HSE06, relaxed": 2.43}], "agreement": {"margin": 0.05, "all methods": {"on_each_member's_sign": {"agree": 7, "disagree": 0}, "on_each_pair's_order": {"agree": 14, "disagree": 2, "too_close_to_tell": 5}}, "HSE06 against r²SCAN": {"on_each_member's_sign": {"agree": 7, "disagree": 0}, "on_each_pair's_order": {"agree": 17, "disagree": 0, "too_close_to_tell": 4}, "mean_difference": 0.0357, "mean_absolute_difference_as_percent_of_the_mean_size": 2.8, "mean_absolute_difference_in_changes_between_members_as_percent_of_their_mean_size": 17.6}, "DD-PBE0 against r²SCAN": {"on_each_member's_sign": {"agree": 7, "disagree": 0}, "on_each_pair's_order": {"agree": 17, "disagree": 0, "too_close_to_tell": 4}, "mean_difference": 0.0357, "mean_absolute_difference_as_percent_of_the_mean_size": 2.9, "mean_absolute_difference_in_changes_between_members_as_percent_of_their_mean_size": 18.1}, "HISS against r²SCAN": {"on_each_member's_sign": {"agree": 7, "disagree": 0}, "on_each_pair's_order": {"agree": 14, "disagree": 2, "too_close_to_tell": 5}, "mean_difference": 0.0914, "mean_absolute_difference_as_percent_of_the_mean_size": 7.9, "mean_absolute_difference_in_changes_between_members_as_percent_of_their_mean_size": 47.3}, "HSE06, relaxed against r²SCAN": {"on_each_member's_sign": {"agree": 5, "disagree": 0}, "on_each_pair's_order": {"agree": 8, "disagree": 0, "too_close_to_tell": 2}, "mean_difference": 0.048, "mean_absolute_difference_as_percent_of_the_mean_size": 3.6, "mean_absolute_difference_in_changes_between_members_as_percent_of_their_mean_size": 22.2}}}, {"quantity": "the formation energy at charge 0, in eV", "methods_and_checks": ["Plane-wave PAW DFT in our DFT code, in periodic amorphous cells of about 72 metal atoms that a learned potential quenched and r²SCAN relaxed. r²SCAN found the structures, and the hybrids are single points there. DD-PBE0 has 1/ε∞ of exact exchange, and HISS is a double range-separated hybrid. Each site is an O that was chosen beside its cell's widest void. \"HSE06, relaxed\" is no single point, but has each structure converged again in HSE06. At each charge DFT relaxed starting structures about the site. Where a first round of those gave a form of the wanted sort, with an even number of electrons, a learned potential proposed more. The lowest form of that sort was taken, which needn't be the lowest in the cell. Where hops were searched, it then settled, step by step, into any lower minimum that it reaches with its charge kept, either over less than 0.2 eV or, if that minimum is no hop away, by a way no higher than its lowest hop. The film wasn't annealed about it. Only whole, neutral N₂ was searched. The first starts lay within about 3.5 Å of the chosen O, and were followed wherever they relaxed to. No dispersion correction was added, which would lower a molecule's energy in the film. Its turning and rattling are treated as harmonic vibrations, which is crude in a wide void. A formation energy counts from the free molecule at rest. A site that has no such form, as one that traps nothing, has no value. At 30 sites of ten such defects in three compositions, r²SCAN's search was repeated with up to twice the starts and other random shakes. Of their 55 forms, 51 kept their energy within 0.05 eV. The other four differed by 0.3 to 0.5 eV (20 to 35% of r²SCAN's mean gap), two each way, so a search can miss a lower form. In cells four times as large, relaxed again in r²SCAN at the lower cutoff and with no new search, 55 formation energies moved by 0.13 eV, and 39 levels by 0.12 (root mean squares; both about 9% of that gap). Those of charged added O, of two holes and of two trapped electrons moved by up to 0.5. At the same structures, 16 r²SCAN levels differed in VASP by 0.04 eV, and 47 formation energies by 0.08 (root mean squares; 3 and 6% of that gap). No energy or level of this defect in an amorphous film was compared with a measurement, so those and their trends with composition are unchecked."], "members": [{"member": "cell 1, site 138", "r²SCAN": 1.44, "HSE06": 1.89, "DD-PBE0": 1.87, "HISS": 1.8, "HSE06, relaxed": 1.9}, {"member": "cell 2, site 90", "note": "A form of it settled lower while its hops were searched.", "r²SCAN": 0.92, "HSE06": 1.33, "DD-PBE0": 1.31, "HISS": 1.12, "HSE06, relaxed": 1.34}, {"member": "cell 3, site 86", "r²SCAN": 1.2, "HSE06": 1.61, "DD-PBE0": 1.59, "HISS": 1.42, "HSE06, relaxed": 1.62}, {"member": "cell 4, site 74", "r²SCAN": 1.18, "HSE06": 1.6, "DD-PBE0": 1.58, "HISS": 1.44, "HSE06, relaxed": 1.59}, {"member": "cell 5, site 151", "note": "A form of it settled lower while its hops were searched.", "r²SCAN": 0.49, "HSE06": 0.91, "DD-PBE0": 0.89, "HISS": 0.84, "HSE06, relaxed": 0.91}, {"member": "cell 6, site 85", "r²SCAN": 1.08, "HSE06": 1.5, "DD-PBE0": 1.48, "HISS": 1.36, "HSE06, relaxed": 1.5}, {"member": "cell 7, site 109", "note": "A form of it settled lower while its hops were searched.", "r²SCAN": 1.1, "HSE06": 1.46, "DD-PBE0": 1.44, "HISS": 1.3, "HSE06, relaxed": 1.45}], "agreement": {"margin": 0.05, "all methods": {"on_each_member's_sign": {"agree": 7, "disagree": 0}, "on_each_pair's_order": {"agree": 19, "disagree": 0, "too_close_to_tell": 2}}, "HSE06 against r²SCAN": {"on_each_member's_sign": {"agree": 7, "disagree": 0}, "on_each_pair's_order": {"agree": 19, "disagree": 0, "too_close_to_tell": 2}, "mean_difference": 0.413, "mean_absolute_difference_as_percent_of_the_mean_size": 39.0, "mean_absolute_difference_in_changes_between_members_as_percent_of_their_mean_size": 8.5}, "DD-PBE0 against r²SCAN": {"on_each_member's_sign": {"agree": 7, "disagree": 0}, "on_each_pair's_order": {"agree": 19, "disagree": 0, "too_close_to_tell": 2}, "mean_difference": 0.393, "mean_absolute_difference_as_percent_of_the_mean_size": 37.1, "mean_absolute_difference_in_changes_between_members_as_percent_of_their_mean_size": 8.5}, "HISS against r²SCAN": {"on_each_member's_sign": {"agree": 7, "disagree": 0}, "on_each_pair's_order": {"agree": 19, "disagree": 0, "too_close_to_tell": 2}, "mean_difference": 0.267, "mean_absolute_difference_as_percent_of_the_mean_size": 25.2, "mean_absolute_difference_in_changes_between_members_as_percent_of_their_mean_size": 23.9}, "HSE06, relaxed against r²SCAN": {"on_each_member's_sign": {"agree": 7, "disagree": 0}, "on_each_pair's_order": {"agree": 19, "disagree": 0, "too_close_to_tell": 2}, "mean_difference": 0.414, "mean_absolute_difference_as_percent_of_the_mean_size": 39.1, "mean_absolute_difference_in_changes_between_members_as_percent_of_their_mean_size": 10.0}}}]}